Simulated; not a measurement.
{"material": "I4₁/amd Sn(100) on Cmc2₁ Si₂N₂O(100)", "family": "metals on semiconductors and insulators", "design": {"substrate": "Si2N2O", "film": "Sn", "fit": 1}, "method": "One abrupt interface between two stoichiometric slabs in vacuum, at 0 K, with the film strained to the substrate. Indices are on the axes of each space group's standard setting. Each crystal was relaxed beforehand in r²SCAN+rVV10 in VASP. The learned potential PET-MAD ranked its faces and endings, and with D3 chose the arrangement, and but for magnetic metals and some other magnets set the film's thinning and inner displacements and each slab's far face, which DFT holds as they are. r²SCAN+rVV10 in our DFT code (PAW, 480 eV, dipole correction) relaxed up to 6 Å on each side of the interface, and the same atoms of each slab alone, for up to three pairs of endings. The values are those of the pair with the highest work of separation less the cost of its two cuts, which is the potential's less what the bare slabs gain in DFT. That pair's bare substrate is then looked up in a table, made once beforehand, of the slabs that this library's calculations relaxed for the same cut of that face. The lowest in the same cell and on the same k-mesh is taken, unless one on another mesh, or in a smaller cell that tiles this one, is clearly lower. Any with more paired anions is passed over. The table's slab is run as it stands, in this cell and on this k-mesh, and here it's 0.39 J/m² lower than the search's own. So the work of separation, the substrate's bare levels and the dipole are that slab's. The bare film is the search's own, and may not be its lowest. The field that carries the joined cell's band edges to the interface is still fitted with the search's own slab. Band edges are those of the unstrained bulk crystals in HSE06, plus any spin–orbit shift, lined up by the atoms' potentials in each slab's middle, and followed to the interface along any field there.", "check_against_measurements": {"summary": "The barriers were compared with published measurements on 249 pairs, whatever face was measured and with a pair's two barriers related by its measured gap, and were 0.45 eV off for electrons and 0.53 for holes (root mean square), with the largest misses on wide gaps. Their differences between two substrates under one metal beat predicting none, though for electrons only narrowly without the gaps of over 5 eV, but those between two metals on one substrate didn't: they were 0.44 eV off against 0.38, though 70% of those measured at 0.2 eV or more had the right sign. The works were compared with those of 62 pairs, mostly from liquid drops on ceramics or glass and then raised by 28% (the median by which the solid metals' calculated surface energies exceed their liquids' measured surface tensions), and were 0.76 J/m² too high on average, most of all on nitrides, SiC and diamond, and their differences were worse than predicting none (1.04 against 0.54 J/m²). The dipole is unchecked. Where two metals' barriers were calculated to differ by 0.65 eV or more, the measured difference was typically a third of that, so a ranking of metals is the calculation's, and may not hold in real contacts. The 25 electron barriers that were calculated at 0.6 eV or less, with 1.5 eV or more for holes, were 0.5 eV too low on average. About a fifth of the library was added after this comparison: most of its magnets, ordered alloys and semimetals, every crystal of over 24 atoms, and those with Pr, Nd or a noble gas. Eleven electron barriers with those metals, seven of them Cr's, were then 0.77 eV off, or 0.43 without Cr on BN, which was 2.2 eV too low. Three more were stopped unfinished.", "properties": {"electron barrier": {"bar": "missed, with an error in a change of substrate of 0.63 eV, against a bar of 0.40 and 1.31 for predicting no change", "least_change_taken_as_resolved": "0.65 eV"}, "hole barrier": {"bar": "missed, with an error in a change of substrate of 0.80 eV, against a bar of 0.40 and 1.71 for predicting no change", "least_change_taken_as_resolved": "0.8 eV"}}, "failed": {"a barrier's change between two metals on one substrate": "an error of 0.44 eV, against a bar of 0.40 and 0.38 for predicting no change", "work of separation": "an error in a change of 1.04 J/m², against a bar of 0.45 and 0.54 for predicting no change"}}, "known_limit": "Against measurements of liquid metals on crystals with a gap, this method's works of separation did worse than predicting no change. They are those of ideal, clean faces, and can be many times the measured ones, above all on diamond, SiC and nitrides.", "warnings": ["Nothing tests how far the two crystals would react in time, or whether this interface could be grown. Other faces, endings or oxygen contents can give very different values."], "caution": "Some of these results are doubtful; see the notes after them.", "substrate": {"formula": "Si2N2O", "space_group": "Cmc2_1", "lattice_lengths_A": [8.874, 5.489, 4.849], "face": "(100)", "cells_in_the_ending": 1, "outer_planes_before_relaxing": "O, Si₂ at 1.6 Å, N₂ at 1.9 Å, N₂ at 2.5 Å (the cut goes through a plane of O₂, and leaves it partly filled, with O)", "on_the_relaxed_bare_face": "each element's outermost atom lies at a depth of 0.0 Å for O, 1.2 Å for Si and 1.4 Å for N", "hse06_gap_eV": 6.65, "r2scan_rvv10_gap_without_spin_orbit_coupling_eV": 5.54, "spin_orbit_coupling_included": false, "bare_ionisation_energy_eV": 8.06, "bare_electron_affinity_eV": 1.41}, "film": {"formula": "Sn", "space_group": "I4_1/amd", "lattice_lengths_A": [5.836, 5.836, 3.185], "face": "(100)", "cells_in_the_ending": 1, "outer_planes_before_relaxing": "Sn₂, Sn₂ at 2.9 Å", "note": "The lattice lengths are the unstrained crystal's, and the bare levels the strained film's.", "bare_work_function_eV": 4.09}, "fit": "6 cells of Sn(100) on 4 of Si₂N₂O(100), with [013] along [010], in 106.5 Å² and 248 atoms; the film is strained by +0.1% and −4.7% in the plane and +2.2% along its normal", "values": {"electron_barrier_eV": 3.72, "hole_barrier_eV": 2.93, "work_of_separation_J_per_m2": 1.49, "shortest_distance_across_A": 2.06, "interface_dipole_eV": -1.04}, "standard_errors": {}, "definitions": {"electron_barrier_eV": "The substrate's conduction edge less the Fermi level.", "hole_barrier_eV": "The Fermi level less the substrate's valence edge.", "work_of_separation_J_per_m2": "The energy to part the interface into two relaxed slabs, with the film still strained.", "shortest_distance_across_A": "The shortest distance between an atom of the substrate and one of the film.", "interface_dipole_eV": "How far joining raises the film's levels against the substrate's, from where a common vacuum level puts them."}, "search": ["the learned potential PET-MAD, with D3's dispersion, relaxed 32 placings, and has a work of separation of 1.84 J/m² for this one, against its own bare slabs", "Si₂N₂O ends, before relaxing and in one cell of its face, in O, Si₂ at 1.6 Å, N₂ at 1.9 Å, N₂ at 2.5 Å (the cut goes through a plane of O₂, and leaves it partly filled, with O)", "Sn ends, before relaxing and in one cell of its face, in Sn₂, Sn₂ at 2.9 Å"], "other_endings": [], "bonding": "shortest distance across 2.06 Å (Sn–O, the film's atom first); contacts within 1.17 times their covalent radii and 0.7 Å of both atoms' shortest: Sn–O 3.8 per nm² at 2.06–2.21 Å, Sn–Si 3.8 per nm² at 2.65–2.66 Å", "structure": {"cell_A": [[0.0, 10.979, 0.0], [-9.698, -5.489, 0.0], [0.0, 0.0, 46.08]], "symbols": "O Si Si N N N N Si Si O O Si Si N N N N Si Si O O Si Si N N N N Si Si O O Si Si N N N N Si Si O O Si Si N N N N Si Si O O Si Si N N N N Si Si O O Si Si N N N N Si Si O O Si Si N N N N Si Si O O Si Si N N N N Si Si O O Si Si N N N N Si Si O O Si Si N N N N Si Si O O Si Si N N N N Si Si O O Si Si N N N N Si Si O O Si Si N N N N Si Si O O Si Si N N N N Si Si O O Si Si N N N N Si Si O O Si Si N N N N Si Si O O Si Si N N N N Si Si O O Si Si N N N N Si Si O O Si Si N N N N Si Si O Sn Sn Sn Sn Sn Sn Sn Sn Sn Sn Sn Sn Sn Sn Sn Sn Sn Sn Sn Sn Sn Sn Sn Sn Sn Sn Sn Sn Sn Sn Sn Sn Sn Sn Sn Sn Sn Sn Sn Sn Sn Sn Sn Sn Sn Sn Sn Sn", "substrate_atoms": 200, "positions_from_the_learned_potential_A": [[-4.51, 1.61, 6.53], [-9.64, -3.61, 8.0], [-2.45, 3.49, 8.56], [-1.63, 2.06, 8.57], [-4.09, 3.45, 8.6], [-4.1, 0.74, 9.19], [-1.65, 4.84, 9.09], [-2.44, 0.85, 9.49], [-9.67, -0.77, 9.5], [-4.63, 4.32, 11.06], [-2.14, 1.15, 11.06], [-0.0, 4.66, 12.63], [-2.43, 0.83, 12.63], [-1.68, 4.81, 13.0], [-4.1, 0.68, 13.0], [-4.1, 3.43, 13.57], [-1.68, 2.06, 13.57], [-2.43, 3.57, 13.94], [-0.0, 1.91, 13.94], [-4.59, 1.57, 15.5], [-2.17, 3.92, 15.5], [-0.0, 1.91, 17.07], [-2.43, 3.57, 17.07], [-1.68, 2.06, 17.43], [-4.1, 3.43, 17.43], [-4.1, 0.68, 18.01], [-1.68, 4.81, 18.01], [-2.43, 0.83, 18.37], [-0.0, 4.66, 18.37], [-4.59, 4.32, 19.94], [-2.17, 1.17, 19.94], [-0.0, 4.66, 21.51], [-2.43, 0.83, 21.51], [-1.68, 4.81, 21.87], [-4.1, 0.68, 21.87], [-4.1, 3.43, 22.45], [-1.68, 2.06, 22.45], [-2.43, 3.57, 22.81], [-0.0, 1.91, 22.81], [-4.6, 1.59, 24.38], [-2.18, 3.92, 24.38], [-0.01, 1.92, 25.94], [-2.42, 3.59, 25.96], [-1.67, 2.07, 26.32], [-4.09, 3.43, 26.32], [-4.09, 0.69, 26.89], [-1.67, 4.82, 26.9], [-2.42, 0.85, 27.3], [-9.68, -0.82, 27.24], [-2.25, 1.2, 28.87], [-4.51, 7.1, 6.53], [-9.64, 1.88, 8.0], [-2.45, 8.98, 8.56], [-1.63, 7.55, 8.57], [-4.09, -2.04, 8.6], [-4.1, 6.23, 9.19], [-1.65, -0.65, 9.09], [-2.44, 6.34, 9.49], [-9.67, 4.72, 9.5], [-4.63, -1.17, 11.06], [-2.14, 6.63, 11.06], [-0.0, 10.15, 12.63], [-2.43, 6.32, 12.63], [-1.68, -0.68, 13.0], [-4.1, 6.17, 13.0], [-4.1, -2.06, 13.57], [-1.68, 7.55, 13.57], [-2.43, 9.06, 13.94], [-0.0, 7.4, 13.94], [-4.59, 7.06, 15.5], [-2.17, 9.4, 15.5], [-0.0, 7.4, 17.07], [-2.43, 9.06, 17.07], [-1.68, 7.55, 17.43], [-4.1, -2.06, 17.43], [-4.1, 6.17, 18.01], [-1.68, -0.68, 18.01], [-2.43, 6.32, 18.37], [-0.0, 10.15, 18.37], [-4.59, -1.17, 19.94], [-2.17, 6.66, 19.94], [-0.0, 10.15, 21.51], [-2.43, 6.32, 21.51], [-1.68, -0.68, 21.87], [-4.1, 6.17, 21.87], [-4.1, -2.06, 22.45], [-1.68, 7.55, 22.45], [-2.43, 9.06, 22.81], [-0.0, 7.4, 22.81], [-4.6, 7.08, 24.38], [-2.18, 9.4, 24.38], [-0.01, 7.41, 25.94], [-2.42, 9.07, 25.96], [-1.67, 7.56, 26.32], [-4.09, -2.06, 26.32], [-4.09, 6.18, 26.89], [-1.67, -0.66, 26.89], [-2.42, 6.34, 27.3], [-9.68, 4.67, 27.23], [-2.25, 6.69, 28.88], [-9.36, -3.88, 6.53], [-4.79, 7.37, 8.0], [-7.3, -2.0, 8.56], [-6.48, -3.42, 8.57], [-8.94, -2.04, 8.6], [-8.95, -4.75, 9.19], [-6.49, -0.65, 9.09], [-7.29, 6.34, 9.49], [-4.82, -0.77, 9.5], [-9.47, -1.17, 11.06], [-6.99, 6.63, 11.06], [-4.85, -0.83, 12.63], [-7.27, 6.32, 12.63], [-6.52, -0.68, 13.0], [-8.95, -4.81, 13.0], [-8.95, -2.06, 13.57], [-6.52, -3.43, 13.57], [-7.27, -1.91, 13.94], [-4.85, 7.4, 13.94], [-9.44, -3.92, 15.5], [-7.02, -1.57, 15.5], [-4.85, 7.4, 17.07], [-7.27, -1.91, 17.07], [-6.52, -3.43, 17.43], [-8.95, -2.06, 17.43], [-8.95, -4.81, 18.01], [-6.52, -0.68, 18.01], [-7.27, 6.32, 18.37], [-4.85, -0.83, 18.37], [-9.44, -1.17, 19.94], [-7.02, 6.66, 19.94], [-4.85, -0.83, 21.51], [-7.27, 6.32, 21.51], [-6.52, -0.68, 21.87], [-8.95, -4.81, 21.87], [-8.95, -2.06, 22.45], [-6.52, -3.43, 22.45], [-7.27, -1.91, 22.81], [-4.85, 7.4, 22.81], [-9.45, -3.92, 24.38], [-7.01, -1.57, 24.37], [-4.85, 7.41, 25.95], [-7.27, -1.91, 25.93], [-6.52, -3.41, 26.32], [-8.95, -2.05, 26.27], [-8.94, -4.78, 26.88], [-6.53, -0.66, 26.84], [-7.26, 6.34, 27.28], [-4.86, -0.82, 27.25], [-7.01, 6.56, 28.85], [-9.36, 1.61, 6.53], [-4.79, 1.88, 8.0], [-7.3, 3.49, 8.56], [-6.48, 2.06, 8.57], [-8.94, 3.45, 8.6], [-8.95, 0.74, 9.19], [-6.49, 4.84, 9.09], [-7.29, 0.85, 9.49], [-4.82, 4.72, 9.5], [-9.47, 4.32, 11.06], [-6.99, 1.15, 11.06], [-4.85, 4.66, 12.63], [-7.27, 0.83, 12.63], [-6.52, 4.81, 13.0], [-8.95, 0.68, 13.0], [-8.95, 3.43, 13.57], [-6.52, 2.06, 13.57], [-7.27, 3.57, 13.94], [-4.85, 1.91, 13.94], [-9.44, 1.57, 15.5], [-7.02, 3.92, 15.5], [-4.85, 1.91, 17.07], [-7.27, 3.57, 17.07], [-6.52, 2.06, 17.43], [-8.95, 3.43, 17.43], [-8.95, 0.68, 18.01], [-6.52, 4.81, 18.01], [-7.27, 0.83, 18.37], [-4.85, 4.66, 18.37], [-9.44, 4.32, 19.94], [-7.02, 1.17, 19.94], [-4.85, 4.66, 21.51], [-7.27, 0.83, 21.51], [-6.52, 4.81, 21.87], [-8.95, 0.68, 21.87], [-8.95, 3.43, 22.45], [-6.52, 2.06, 22.45], [-7.27, 3.57, 22.81], [-4.85, 1.91, 22.81], [-9.45, 1.57, 24.38], [-7.01, 3.92, 24.37], [-4.85, 1.92, 25.95], [-7.27, 3.58, 25.93], [-6.52, 2.08, 26.32], [-8.95, 3.44, 26.27], [-8.94, 0.71, 26.89], [-6.53, 4.83, 26.84], [-7.26, 0.85, 27.28], [-4.87, 4.66, 27.25], [-7.0, 1.07, 28.85], [-0.58, 6.75, 39.55], [-6.92, 1.45, 39.55], [-7.06, 1.24, 36.57], [-0.45, 6.95, 36.57], [-0.57, 6.75, 33.59], [-6.92, 1.38, 33.52], [-7.07, 2.26, 30.54], [-0.56, 6.91, 30.54], [-5.43, -1.49, 39.55], [-2.07, 9.68, 39.55], [-2.21, 9.47, 36.57], [-5.29, -1.29, 36.57], [-5.4, -1.48, 33.6], [-2.09, 9.66, 33.65], [-2.16, 9.52, 30.82], [-4.94, -1.22, 29.86], [-2.2, 4.0, 39.55], [-8.54, -1.29, 39.55], [-8.67, -1.5, 36.57], [-2.06, 4.2, 36.57], [-2.2, 3.99, 33.66], [-8.57, -1.32, 33.59], [-9.13, -1.25, 29.79], [-2.17, 4.07, 30.83], [-7.05, 6.75, 39.55], [-3.69, 6.94, 39.55], [-3.82, 6.73, 36.57], [-6.91, 6.95, 36.57], [-7.03, 6.72, 33.5], [-3.68, 6.89, 33.59], [-3.78, 6.89, 30.54], [-7.02, -3.24, 30.55], [-3.81, 1.26, 39.55], [-0.46, 1.45, 39.55], [-0.59, 1.24, 36.57], [-3.68, 1.46, 36.57], [-3.79, 1.26, 33.59], [-0.46, 1.41, 33.58], [-0.6, 1.42, 30.52], [-3.77, 1.43, 30.54], [-8.66, 4.0, 39.55], [-5.3, 4.19, 39.55], [-5.44, 3.98, 36.57], [-8.53, 4.2, 36.57], [-8.67, 4.01, 33.62], [-5.32, 4.15, 33.59], [-4.95, 4.24, 29.86], [-9.13, 4.28, 29.78]], "relaxed_positions_A": [[-4.51, 1.61, 6.53], [-9.64, -3.61, 8.0], [-2.45, 3.49, 8.56], [-1.63, 2.06, 8.57], [-4.09, 3.45, 8.6], [-4.1, 0.74, 9.19], [-1.65, 4.84, 9.09], [-2.44, 0.85, 9.49], [-9.67, -0.77, 9.5], [-4.63, 4.32, 11.06], [-2.14, 1.15, 11.06], [-0.0, 4.66, 12.63], [-2.43, 0.83, 12.63], [-1.68, 4.81, 13.0], [-4.1, 0.68, 13.0], [-4.1, 3.43, 13.57], [-1.68, 2.06, 13.57], [-2.43, 3.57, 13.94], [-0.0, 1.91, 13.94], [-4.59, 1.57, 15.5], [-2.17, 3.92, 15.5], [-0.0, 1.91, 17.07], [-2.43, 3.57, 17.07], [-1.68, 2.06, 17.43], [-4.1, 3.43, 17.43], [-4.1, 0.68, 18.01], [-1.68, 4.81, 18.01], [-2.43, 0.83, 18.37], [-0.0, 4.66, 18.37], [-4.59, 4.32, 19.94], [-2.17, 1.17, 19.94], [-0.0, 4.66, 21.51], [-2.43, 0.83, 21.51], [-1.68, 4.81, 21.87], [-4.1, 0.68, 21.87], [-4.1, 3.43, 22.45], [-1.68, 2.06, 22.45], [-2.43, 3.57, 22.81], [-0.0, 1.91, 22.81], [-4.6, 1.57, 24.38], [-2.18, 3.92, 24.38], [-0.01, 1.9, 25.93], [-2.42, 3.57, 25.96], [-1.68, 2.04, 26.29], [-4.1, 3.4, 26.34], [-4.11, 0.65, 26.89], [-1.68, 4.8, 26.92], [-2.44, 0.84, 27.28], [-9.69, -0.84, 27.27], [-2.27, 1.24, 28.84], [-4.51, 7.1, 6.53], [-9.64, 1.88, 8.0], [-2.45, 8.98, 8.56], [-1.63, 7.55, 8.57], [-4.09, -2.04, 8.6], [-4.1, 6.23, 9.19], [-1.65, -0.65, 9.09], [-2.44, 6.34, 9.49], [-9.67, 4.72, 9.5], [-4.63, -1.17, 11.06], [-2.14, 6.63, 11.06], [-0.0, 10.15, 12.63], [-2.43, 6.32, 12.63], [-1.68, -0.68, 13.0], [-4.1, 6.17, 13.0], [-4.1, -2.06, 13.57], [-1.68, 7.55, 13.57], [-2.43, 9.06, 13.94], [-0.0, 7.4, 13.94], [-4.59, 7.06, 15.5], [-2.17, 9.4, 15.5], [-0.0, 7.4, 17.07], [-2.43, 9.06, 17.07], [-1.68, 7.55, 17.43], [-4.1, -2.06, 17.43], [-4.1, 6.17, 18.01], [-1.68, -0.68, 18.01], [-2.43, 6.32, 18.37], [-0.0, 10.15, 18.37], [-4.59, -1.17, 19.94], [-2.17, 6.66, 19.94], [-0.0, 10.15, 21.51], [-2.43, 6.32, 21.51], [-1.68, -0.68, 21.87], [-4.1, 6.17, 21.87], [-4.1, -2.06, 22.45], [-1.68, 7.55, 22.45], [-2.43, 9.06, 22.81], [-0.0, 7.4, 22.81], [-4.6, 7.06, 24.38], [-2.18, 9.41, 24.38], [-0.01, 7.39, 25.93], [-2.42, 9.06, 25.95], [-1.68, 7.53, 26.29], [-4.1, -2.09, 26.33], [-4.11, 6.14, 26.89], [-1.68, -0.69, 26.92], [-2.43, 6.33, 27.28], [-9.69, 4.65, 27.27], [-2.27, 6.73, 28.84], [-9.36, -3.88, 6.53], [-4.79, 7.37, 8.0], [-7.3, -2.0, 8.56], [-6.48, -3.42, 8.57], [-8.94, -2.04, 8.6], [-8.95, -4.75, 9.19], [-6.49, -0.65, 9.09], [-7.29, 6.34, 9.49], [-4.82, -0.77, 9.5], [-9.47, -1.17, 11.06], [-6.99, 6.63, 11.06], [-4.85, -0.83, 12.63], [-7.27, 6.32, 12.63], [-6.52, -0.68, 13.0], [-8.95, -4.81, 13.0], [-8.95, -2.06, 13.57], [-6.52, -3.43, 13.57], [-7.27, -1.91, 13.94], [-4.85, 7.4, 13.94], [-9.44, -3.92, 15.5], [-7.02, -1.57, 15.5], [-4.85, 7.4, 17.07], [-7.27, -1.91, 17.07], [-6.52, -3.43, 17.43], [-8.95, -2.06, 17.43], [-8.95, -4.81, 18.01], [-6.52, -0.68, 18.01], [-7.27, 6.32, 18.37], [-4.85, -0.83, 18.37], [-9.44, -1.17, 19.94], [-7.02, 6.66, 19.94], [-4.85, -0.83, 21.51], [-7.27, 6.32, 21.51], [-6.52, -0.68, 21.87], [-8.95, -4.81, 21.87], [-8.95, -2.06, 22.45], [-6.52, -3.43, 22.45], [-7.27, -1.91, 22.81], [-4.85, 7.4, 22.81], [-9.43, -3.93, 24.37], [-7.01, -1.59, 24.37], [-4.86, 7.38, 25.95], [-7.28, -1.93, 25.93], [-6.53, -3.44, 26.33], [-8.96, -2.07, 26.29], [-8.95, -4.81, 26.89], [-6.54, -0.69, 26.85], [-7.27, 6.3, 27.28], [-4.87, -0.86, 27.28], [-7.01, 6.47, 28.86], [-9.36, 1.61, 6.53], [-4.79, 1.88, 8.0], [-7.3, 3.49, 8.56], [-6.48, 2.06, 8.57], [-8.94, 3.45, 8.6], [-8.95, 0.74, 9.19], [-6.49, 4.84, 9.09], [-7.29, 0.85, 9.49], [-4.82, 4.72, 9.5], [-9.47, 4.32, 11.06], [-6.99, 1.15, 11.06], [-4.85, 4.66, 12.63], [-7.27, 0.83, 12.63], [-6.52, 4.81, 13.0], [-8.95, 0.68, 13.0], [-8.95, 3.43, 13.57], [-6.52, 2.06, 13.57], [-7.27, 3.57, 13.94], [-4.85, 1.91, 13.94], [-9.44, 1.57, 15.5], [-7.02, 3.92, 15.5], [-4.85, 1.91, 17.07], [-7.27, 3.57, 17.07], [-6.52, 2.06, 17.43], [-8.95, 3.43, 17.43], [-8.95, 0.68, 18.01], [-6.52, 4.81, 18.01], [-7.27, 0.83, 18.37], [-4.85, 4.66, 18.37], [-9.44, 4.32, 19.94], [-7.02, 1.17, 19.94], [-4.85, 4.66, 21.51], [-7.27, 0.83, 21.51], [-6.52, 4.81, 21.87], [-8.95, 0.68, 21.87], [-8.95, 3.43, 22.45], [-6.52, 2.06, 22.45], [-7.27, 3.57, 22.81], [-4.85, 1.91, 22.81], [-9.43, 1.56, 24.37], [-7.01, 3.9, 24.37], [-4.86, 1.89, 25.95], [-7.28, 3.56, 25.93], [-6.53, 2.05, 26.32], [-8.96, 3.42, 26.29], [-8.95, 0.68, 26.89], [-6.54, 4.8, 26.85], [-7.27, 0.81, 27.28], [-4.87, 4.63, 27.28], [-7.0, 0.98, 28.86], [-0.53, 6.89, 39.52], [-6.87, 1.59, 39.52], [-7.0, 1.38, 36.54], [-0.39, 7.09, 36.54], [-0.52, 6.9, 33.6], [-6.86, 1.51, 33.43], [-7.08, 2.26, 30.48], [-0.53, 6.92, 30.64], [-5.38, -1.35, 39.52], [-2.02, 9.82, 39.52], [-2.15, 9.61, 36.54], [-5.24, -1.15, 36.54], [-5.38, -1.32, 33.47], [-2.01, 9.78, 33.65], [-2.16, 9.56, 30.85], [-4.94, -1.24, 29.91], [-2.14, 4.14, 39.52], [-8.48, -1.15, 39.52], [-8.62, -1.36, 36.54], [-2.01, 4.34, 36.54], [-2.11, 4.13, 33.65], [-8.51, -1.21, 33.5], [-9.13, -1.22, 29.84], [-2.16, 4.1, 30.85], [-6.99, 6.89, 39.52], [-3.63, 7.08, 39.52], [-3.77, 6.87, 36.54], [-6.86, 7.09, 36.54], [-6.99, 6.9, 33.42], [-3.66, 6.99, 33.56], [-3.72, 6.89, 30.5], [-7.06, -3.23, 30.48], [-3.76, 1.4, 39.52], [-0.4, 1.59, 39.52], [-0.54, 1.38, 36.54], [-3.62, 1.6, 36.54], [-3.72, 1.4, 33.57], [-0.41, 1.52, 33.6], [-0.56, 1.43, 30.65], [-3.71, 1.41, 30.51], [-8.61, 4.14, 39.52], [-5.25, 4.33, 39.52], [-5.39, 4.12, 36.54], [-8.47, 4.34, 36.54], [-8.59, 4.14, 33.53], [-5.31, 4.28, 33.43], [-4.95, 4.24, 29.91], [-9.13, 4.31, 29.84]], "largest_force_eV_per_A": 0.05}, "notes_on_the_results": {"warnings": ["Alone, the slab of Si₂N₂O has states deep in its gap, as a face that isn't fully reconstructed does. Its bare levels, the dipole and the work may therefore be far from a real surface's, and so may the line-up where the crystals hardly bond.", "Alone, the slab of Si₂N₂O has rearranged, moving an atom of O by 1.6 Å. Its bare levels are that slab's, and the work is measured against it.", "In the joined cell, through much of the slab of Sn, some distances between neighbours have changed by about 0.4 Å beyond any strain, so it may no longer have the structure that is named.", "The method joins the film to the table's slab again only where under 0.5 J/m² of work is left, so this joined cell is the search's own, and may not be the lowest. A lower one would have a higher work, and could have another line-up and dipole.", "The comparison with measurements had each search's own bare slabs and joined cell, so it doesn't test a work that is found this way."]}, "run_times": ["structure search with the learned potential PET-MAD and D3 (248 atoms): 482 s on 16 vCPUs (Intel Xeon).", "r²SCAN+rVV10 potentials and edges of a bulk crystal in our DFT code (10 atoms): 12 s on 16 vCPUs (AMD EPYC).", "HSE06 band edges of a bulk crystal in our DFT code (10 atoms): 7 s on 16 vCPUs (AMD EPYC).", "r²SCAN+rVV10 relaxation of a slab in our DFT code, 3 runs (48 to 248 atoms): 127 to 550 s each on 16 vCPUs (AMD EPYC, Intel Xeon).", "r²SCAN+rVV10 single point of a slab in our DFT code (248 atoms): 385 s on 60 vCPUs (AMD EPYC).", "r²SCAN+rVV10 single point of a slab in our DFT code, 2 runs (48 to 200 atoms): 59 to 208 s each on 16 vCPUs (AMD EPYC, Intel Xeon).", "r²SCAN+rVV10 single point of the table's slab in our DFT code (200 atoms): 233 s on 16 vCPUs (Intel Xeon).", "HSE06 band edges of Si₂N₂O, at listed points and over the zone, in our DFT code (10 atoms): 11 s on 16 vCPUs (AMD EPYC)."]}